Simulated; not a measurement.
{"material": "I-42d SiO₂(001) on Pnma Ca₂Sn(100)", "family": "junctions of semiconductors and insulators", "design": {"substrate": "Ca2Sn", "film": "SiO2 I-42d", "fit": 1}, "method": "One abrupt interface between two stoichiometric slabs in vacuum, at 0 K, with the film strained to the substrate. Indices are on the axes of each space group's standard setting. Each crystal was relaxed beforehand in r²SCAN+rVV10 in VASP. The learned potential PET-MAD ranked its faces and endings, and with D3 chose the arrangement, and but for magnetic metals and some other magnets set the film's thinning and inner displacements and each slab's far face, which DFT holds as they are. r²SCAN+rVV10 in our DFT code (PAW, 480 eV, dipole correction) relaxed up to 6 Å on each side of the interface, and the same atoms of each slab alone, for up to three pairs of endings. The values are those of the pair with the highest work of separation less the cost of its two cuts, which is the potential's less what the bare slabs gain in DFT. Band edges are those of the unstrained bulk crystals in HSE06, plus any spin–orbit shift from r²SCAN in VASP, lined up by the atoms' potentials in each slab's middle, and followed to the interface along any field there.", "check_against_measurements": {"summary": "The valence offsets were compared with published measurements on 103 pairs, whatever face was measured, and the conduction offsets on 40, many of them derived from measured gaps. They were 0.91 and 0.93 eV off (root mean square). Half of the valence offsets were within 0.38 eV, but 19 missed by over 1 eV, and the worst by 3.9 eV. Sorted afterwards, those with a face that is said to be made neutral by a partly filled plane, or with a warning of a field, did no better than predicting no change, and those with a gap of over 6 eV were about 1.2 eV off. The work and the dipole are unchecked. About a fifth of the library was added after this comparison: most of its magnets, ordered alloys and semimetals, every crystal of over 24 atoms, and those with Pr, Nd or a noble gas.", "properties": {"valence offset": {"bar": "missed, with a mean error in a change of 0.92 eV, against a bar of 0.35 and 1.76 for predicting no change", "least_change_taken_as_resolved": "0.95 eV"}, "conduction offset": {"bar": "missed, with a mean error in a change of 0.70 eV, against a bar of 0.35 and 1.42 for predicting no change", "least_change_taken_as_resolved": "0.95 eV"}}}, "known_limit": "Our DFT code often warns that a k-mesh, which is shifted off Γ, lacks the crystal's symmetry. For 107 bulk crystals with that warning, the HSE06 gaps were within 0.1 eV of VASP's. Its effect on the slabs is untested.", "warnings": ["Nothing tests how far the two crystals would react in time, or whether this interface could be grown. Other faces, endings or oxygen contents can give very different values."], "caution": "Some of these results are doubtful; see the notes after them.", "substrate": {"formula": "Ca2Sn", "space_group": "Pnma", "lattice_lengths_A": [7.907, 5.04, 9.531], "face": "(100)", "cells_in_the_ending": 1, "outer_planes_before_relaxing": "Ca, Ca at 1.1 Å, Sn₂ at 1.8 Å, Ca at 2.5 Å", "on_the_relaxed_bare_face": "each element's outermost atom lies at a depth of 0.0 Å for Ca and 1.1 Å for Sn", "hse06_gap_eV": 0.38, "r2scan_rvv10_gap_without_spin_orbit_coupling_eV": 0.31, "spin_orbit_coupling_included": true, "bare_ionisation_energy_eV": 2.44, "bare_electron_affinity_eV": 2.06}, "film": {"formula": "SiO2", "space_group": "I-42d", "lattice_lengths_A": [4.886, 4.886, 7.298], "face": "(001)", "cells_in_the_ending": 1, "outer_planes_before_relaxing": "O, Si at 0.9 Å, O₂ at 1.8 Å, Si at 2.7 Å (the cut goes through a plane of O₂, and leaves it partly filled, with O)", "on_the_relaxed_bare_face": "each element's outermost atom lies at a depth of 0.0 Å for O and 1.1 Å for Si", "note": "The lattice lengths are the unstrained crystal's, and the bare levels the strained film's.", "hse06_gap_eV": 7.83, "r2scan_rvv10_gap_without_spin_orbit_coupling_eV": 6.53, "spin_orbit_coupling_included": false, "bare_ionisation_energy_eV": 9.88, "bare_electron_affinity_eV": 2.05}, "fit": "2 cells of SiO₂(001) on 1 of Ca₂Sn(100), with [010] along [010], in 48.0 Å² and 96 atoms; the film is strained by +3.2% and −2.5% in the plane and −0.3% along its normal", "values": {"valence_offset_eV": -6.71, "conduction_offset_eV": 0.74, "work_of_separation_J_per_m2": 1.06, "shortest_distance_across_A": 2.23, "interface_dipole_eV": 0.72, "alignment": "straddling (type I), with the lower conduction edge in Ca₂Sn and the higher valence edge in Ca₂Sn"}, "standard_errors": {}, "definitions": {"valence_offset_eV": "The film's valence edge less the substrate's.", "conduction_offset_eV": "The film's conduction edge less the substrate's.", "work_of_separation_J_per_m2": "The energy to part the interface into two relaxed slabs, with the film still strained.", "shortest_distance_across_A": "The shortest distance between an atom of the substrate and one of the film.", "interface_dipole_eV": "How far joining raises the film's levels against the substrate's, from where a common vacuum level puts them."}, "search": ["the learned potential PET-MAD, with D3's dispersion, relaxed 32 placings, and has a work of separation of 1.82 J/m² for this one", "Ca₂Sn ends, before relaxing and in one cell of its face, in Ca, Ca at 1.1 Å, Sn₂ at 1.8 Å, Ca at 2.5 Å", "SiO₂ ends, before relaxing and in one cell of its face, in O, Si at 0.9 Å, O₂ at 1.8 Å, Si at 2.7 Å (the cut goes through a plane of O₂, and leaves it partly filled, with O)"], "other_endings": [], "bonding": "shortest distance across 2.23 Å (O–Ca, the film's atom first); contacts within 1.17 times their covalent radii and 0.7 Å of both atoms' shortest: O–Ca 14.6 per nm² at 2.23–2.66 Å, Si–Sn 4.2 per nm² at 2.50–2.72 Å", "structure": {"cell_A": [[5.04, 0.0, 0.0], [0.0, 9.531, 0.0], [0.0, 0.0, 53.76]], "symbols": "Ca Ca Sn Sn Ca Ca Ca Ca Sn Sn Ca Ca Ca Ca Sn Sn Ca Ca Ca Ca Sn Sn Ca Ca Ca Ca Sn Sn Ca Ca Ca Ca Sn Sn Ca Ca O Si O O Si O O Si O O Si O O Si O O Si O O Si O O Si O O Si O O Si O O Si O O Si O O Si O O Si O O Si O O Si O O Si O O Si O O Si O O Si O", "substrate_atoms": 36, "positions_from_the_learned_potential_A": [[1.26, 7.79, 6.81], [1.26, 4.0, 7.3], [3.78, 5.95, 7.94], [1.26, 1.11, 8.36], [3.78, 9.01, 9.05], [3.79, 3.03, 9.94], [1.26, 6.54, 10.4], [1.26, 0.69, 11.5], [3.78, 8.49, 12.2], [1.26, 3.72, 12.21], [3.78, 5.44, 12.94], [3.78, 1.75, 14.0], [1.26, 7.78, 14.36], [1.26, 4.09, 15.42], [3.78, 5.81, 16.16], [1.26, 1.04, 16.16], [3.78, 8.85, 16.89], [3.78, 3.01, 17.96], [1.26, 6.52, 18.31], [1.26, 0.68, 19.38], [3.78, 8.49, 20.11], [1.26, 3.72, 20.12], [3.78, 5.44, 20.85], [3.78, 1.75, 21.91], [1.26, 7.78, 22.27], [1.26, 4.09, 23.33], [3.78, 5.81, 24.06], [1.26, 1.04, 24.07], [3.82, 8.85, 24.81], [3.6, 2.95, 25.78], [1.18, 6.5, 26.31], [1.5, 0.71, 27.69], [4.14, 8.41, 27.89], [0.76, 3.74, 27.68], [3.17, 5.54, 29.29], [3.95, 0.95, 30.22], [3.36, 1.34, 46.95], [3.78, 2.51, 46.09], [0.25, 2.85, 45.68], [2.8, 8.27, 45.29], [1.32, 8.18, 44.62], [0.8, 0.09, 44.11], [1.47, 2.46, 43.32], [1.03, 1.01, 42.8], [2.21, 0.33, 41.92], [4.7, 1.21, 41.97], [3.48, 0.78, 41.02], [2.94, 1.97, 40.09], [4.02, 9.12, 40.09], [3.48, 3.16, 39.15], [4.74, 2.65, 38.27], [2.22, 8.43, 38.27], [0.96, 7.92, 37.39], [0.42, 9.11, 36.45], [1.5, 1.97, 36.45], [0.96, 0.77, 35.51], [2.22, 0.37, 34.55], [4.79, 1.14, 34.49], [3.43, 0.91, 33.66], [3.1, 2.31, 32.9], [3.59, 9.41, 32.37], [3.7, 3.46, 31.94], [5.0, 2.88, 31.14], [1.49, 8.28, 31.19], [0.43, 7.56, 30.08], [1.74, 1.41, 29.93], [3.36, 6.1, 46.95], [3.78, 7.27, 46.09], [0.25, 7.62, 45.68], [2.8, 3.5, 45.29], [1.32, 3.42, 44.62], [0.8, 4.85, 44.11], [1.47, 7.23, 43.32], [1.03, 5.77, 42.8], [2.21, 5.1, 41.92], [4.7, 5.98, 41.97], [3.48, 5.54, 41.02], [2.94, 6.73, 40.09], [4.02, 4.35, 40.09], [3.48, 7.92, 39.15], [4.74, 7.42, 38.27], [2.22, 3.66, 38.27], [0.96, 3.16, 37.39], [0.42, 4.35, 36.45], [1.5, 6.73, 36.45], [0.96, 5.54, 35.51], [2.21, 5.0, 34.62], [4.73, 6.14, 34.71], [3.42, 5.76, 33.87], [2.72, 7.08, 33.25], [4.02, 4.81, 32.69], [2.9, 7.97, 31.93], [4.02, 7.26, 30.98], [2.56, 3.76, 30.8], [1.29, 2.96, 30.01], [1.05, 6.15, 29.72]], "relaxed_positions_A": [[1.26, 7.79, 6.81], [1.26, 4.0, 7.3], [3.78, 5.95, 7.94], [1.26, 1.11, 8.36], [3.78, 9.01, 9.05], [3.79, 3.03, 9.94], [1.26, 6.54, 10.4], [1.26, 0.69, 11.5], [3.78, 8.49, 12.2], [1.26, 3.72, 12.21], [3.78, 5.44, 12.94], [3.78, 1.75, 14.0], [1.26, 7.78, 14.36], [1.26, 4.09, 15.42], [3.78, 5.81, 16.16], [1.26, 1.04, 16.16], [3.78, 8.85, 16.89], [3.78, 3.01, 17.96], [1.26, 6.52, 18.31], [1.26, 0.68, 19.38], [3.78, 8.49, 20.11], [1.26, 3.72, 20.12], [3.78, 5.44, 20.85], [3.78, 1.75, 21.91], [1.26, 7.78, 22.27], [1.26, 4.09, 23.33], [3.78, 5.81, 24.06], [1.26, 1.04, 24.07], [3.83, 8.86, 24.8], [3.57, 3.0, 25.8], [1.17, 6.49, 26.23], [1.44, 0.7, 27.61], [4.12, 8.29, 27.92], [0.73, 3.78, 27.72], [3.13, 5.5, 29.28], [3.91, 0.98, 30.1], [3.35, 1.35, 46.95], [3.78, 2.52, 46.09], [0.24, 2.86, 45.67], [2.79, 8.28, 45.28], [1.32, 8.2, 44.61], [0.79, 0.1, 44.1], [1.46, 2.47, 43.32], [1.03, 1.02, 42.8], [2.2, 0.34, 41.91], [4.7, 1.22, 41.97], [3.47, 0.79, 41.02], [2.93, 1.98, 40.08], [4.01, 9.13, 40.08], [3.48, 3.17, 39.15], [4.74, 2.66, 38.27], [2.22, 8.44, 38.26], [0.95, 7.93, 37.38], [0.41, 9.12, 36.45], [1.49, 1.98, 36.45], [0.95, 0.78, 35.51], [2.23, 0.38, 34.6], [4.78, 1.15, 34.52], [3.42, 0.95, 33.67], [3.09, 2.38, 33.01], [3.57, 9.47, 32.38], [3.71, 3.44, 31.95], [5.05, 2.84, 31.25], [1.44, 8.36, 31.27], [0.42, 7.54, 30.17], [1.66, 1.36, 29.88], [3.35, 6.12, 46.95], [3.78, 7.28, 46.09], [0.24, 7.63, 45.67], [2.79, 3.51, 45.28], [1.32, 3.43, 44.61], [0.79, 4.86, 44.1], [1.46, 7.24, 43.32], [1.03, 5.79, 42.8], [2.2, 5.11, 41.91], [4.7, 5.99, 41.97], [3.47, 5.55, 41.02], [2.93, 6.74, 40.08], [4.01, 4.36, 40.08], [3.48, 7.93, 39.15], [4.74, 7.43, 38.27], [2.22, 3.67, 38.26], [0.95, 3.17, 37.38], [0.41, 4.36, 36.45], [1.49, 6.74, 36.45], [0.95, 5.55, 35.51], [2.21, 5.02, 34.64], [4.71, 6.13, 34.72], [3.41, 5.79, 33.84], [2.72, 7.14, 33.3], [3.97, 4.84, 32.66], [2.87, 8.02, 31.95], [3.99, 7.29, 31.04], [2.59, 3.66, 30.79], [1.25, 2.94, 30.01], [1.12, 6.13, 30.02]], "largest_force_eV_per_A": 0.078}, "notes_on_the_results": {"warnings": ["SiO₂'s bare levels, and so the dipole, are those of its partly filled plane, and may be far from a real surface's. So may the line-up, where the crystals hardly bond.", "Alone, the slab of SiO₂ has rearranged, moving an atom of O by 2.3 Å. Its bare levels are that slab's, and the work is measured against it."]}, "run_times": ["structure search with the learned potential PET-MAD and D3 (96 atoms): 264 s on 16 vCPUs (AMD EPYC).", "r²SCAN+rVV10 potentials and edges of a bulk crystal in our DFT code, 2 runs (6 to 12 atoms): 6 to 7 s each on 16 vCPUs (AMD EPYC).", "HSE06 band edges of a bulk crystal in our DFT code, 2 runs (6 to 12 atoms): 8 to 13 s each on 16 vCPUs (AMD EPYC).", "r²SCAN+rVV10 relaxation of a slab in our DFT code, 3 runs (36 to 96 atoms): 36 to 507 s each on 16 vCPUs (Intel Xeon).", "r²SCAN+rVV10 single point of a slab in our DFT code, 3 runs (36 to 96 atoms): 13 to 103 s each on 16 vCPUs (Intel Xeon)."]}